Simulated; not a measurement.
{"material": "P6₃/mmc Dy(10-10) on Cmcm InVO₄(011)", "family": "metals on semiconductors and insulators", "design": {"substrate": "InVO4", "film": "Dy", "fit": 1}, "method": "One abrupt interface between two stoichiometric slabs in vacuum, at 0 K, with the film strained to the substrate. The bulk runs that line the slabs up are on that build too, but HSE06's edges are from an earlier one, and keep the places that they have there against the middle of r²SCAN+rVV10's gap. Indices are on the axes of each space group's standard setting. Each crystal was relaxed beforehand in r²SCAN+rVV10 in VASP. The learned potential PET-MAD ranked its faces and endings, and with D3 chose the arrangement, and but for magnetic metals and some other magnets set the film's thinning and inner displacements and each slab's far face, which DFT holds as they are. On earlier builds of our DFT code (PAW, 480 eV, dipole correction), r²SCAN+rVV10 first relaxed up to 6 Å on each side of the interface, and the same atoms of each slab alone, for up to three pairs of endings. The values are those of the pair with the highest work of separation less the cost of its two cuts, which is the potential's less what the bare slabs gain in DFT. Band edges are those of the unstrained bulk crystals in HSE06, plus any spin–orbit shift, lined up by the atoms' potentials in each slab's middle, and followed to the interface along any field there. The spin–orbit shifts of InVO₄ are from r²SCAN in VASP.", "check_against_measurements": {"summary": "The barriers were compared with published measurements on 249 pairs, whatever face was measured and with a pair's two barriers related by its measured gap, and were 0.45 eV off for electrons and 0.53 for holes (root mean square), with the largest misses on wide gaps. Their differences between two substrates under one metal beat predicting none, though for electrons only narrowly without the gaps of over 5 eV, but those between two metals on one substrate didn't: they were 0.44 eV off against 0.38, though 70% of those measured at 0.2 eV or more had the right sign. The works were compared with those of 62 pairs, mostly from liquid drops on ceramics or glass and then raised by 28% (the median by which the solid metals' calculated surface energies exceed their liquids' measured surface tensions), and were 0.76 J/m² too high on average, most of all on nitrides, SiC and diamond, and their differences were worse than predicting none (1.04 against 0.54 J/m²). The dipole is unchecked. Where two metals' barriers were calculated to differ by 0.65 eV or more, the measured difference was typically a third of that, so a ranking of metals is the calculation's, and may not hold in real contacts. The 25 electron barriers that were calculated at 0.6 eV or less, with 1.5 eV or more for holes, were 0.5 eV too low on average. About a fifth of the library was added after this comparison: most of its magnets, ordered alloys and semimetals, every crystal of over 24 atoms, and those with Pr, Nd or a noble gas. Eleven electron barriers with those metals, seven of them Cr's, were then 0.77 eV off, or 0.43 without Cr on BN, which was 2.2 eV too low. Three more were stopped unfinished.", "properties": {"electron barrier": {"bar": "missed, with an error in a change of substrate of 0.63 eV, against a bar of 0.40 and 1.31 for predicting no change", "least_change_taken_as_resolved": "0.65 eV"}, "hole barrier": {"bar": "missed, with an error in a change of substrate of 0.80 eV, against a bar of 0.40 and 1.71 for predicting no change", "least_change_taken_as_resolved": "0.8 eV"}}, "failed": {"a barrier's change between two metals on one substrate": "an error of 0.44 eV, against a bar of 0.40 and 0.38 for predicting no change", "work of separation": "an error in a change of 1.04 J/m², against a bar of 0.45 and 0.54 for predicting no change"}}, "known_limit": "Against measurements of liquid metals on crystals with a gap, this method's works of separation did worse than predicting no change. They are those of ideal, clean faces, and can be many times the measured ones, above all on diamond, SiC and nitrides.", "warnings": ["Nothing tests how far the two crystals would react in time, or whether this interface could be grown. Other faces, endings or oxygen contents can give very different values."], "caution": "Some of these results are doubtful; see the notes after them.", "substrate": {"formula": "InVO4", "space_group": "Cmcm", "lattice_lengths_A": [5.751, 8.446, 6.621], "face": "(011)", "cells_in_the_ending": 1, "outer_planes_before_relaxing": "O₄, V at 0.6 Å, In₂ at 1.2 Å, V at 1.8 Å (the cut goes through a plane of O₆, and leaves it partly filled, with O₄)", "on_the_relaxed_bare_face": "each element's outermost atom lies at a depth of 0.0 Å for O, 0.6 Å for V and 1.3 Å for In", "hse06_gap_eV": 4.65, "r2scan_rvv10_gap_without_spin_orbit_coupling_eV": 3.53, "spin_orbit_coupling_included": true, "bare_ionisation_energy_eV": 9.0, "bare_electron_affinity_eV": 4.36}, "film": {"formula": "Dy", "space_group": "P6_3/mmc", "lattice_lengths_A": [3.62, 3.62, 5.563], "face": "(10-10)", "cells_in_the_ending": 1, "outer_planes_before_relaxing": "Dy, Dy at 1.0 Å", "note": "The lattice lengths are the unstrained crystal's, and the bare levels the strained film's.", "bare_work_function_eV": 3.42}, "fit": "3 cells of Dy(10-10) on 1 of InVO₄(011), with [0001] along [100], in 61.7 Å² and 108 atoms; the film is strained by +3.4% and −1.2% in the plane and −0.7% along its normal", "values": {"electron_barrier_eV": 0.42, "hole_barrier_eV": 4.22, "work_of_separation_J_per_m2": 3.87, "shortest_distance_across_A": 2.16, "interface_dipole_eV": -1.36}, "standard_errors": {"electron_barrier_eV": 0.2, "hole_barrier_eV": 0.2, "interface_dipole_eV": 0.2}, "definitions": {"electron_barrier_eV": "The substrate's conduction edge less the Fermi level.", "hole_barrier_eV": "The Fermi level less the substrate's valence edge.", "work_of_separation_J_per_m2": "The energy to part the interface into two relaxed slabs, with the film still strained.", "shortest_distance_across_A": "The shortest distance between an atom of the substrate and one of the film.", "interface_dipole_eV": "How far joining raises the film's levels against the substrate's, from where a common vacuum level puts them.", "standard_errors": "Rough allowances for tied endings, a field in a slab, charge in r²SCAN's bands or a semimetal's gap on the k-mesh. They aren't statistical, and leave out the method's own error."}, "search": ["the learned potential PET-MAD, with D3's dispersion, relaxed 32 placings, and has a work of separation of 4.01 J/m² for this one", "InVO₄ ends, before relaxing and in one cell of its face, in O₄, V at 0.6 Å, In₂ at 1.2 Å, V at 1.8 Å (the cut goes through a plane of O₆, and leaves it partly filled, with O₄)", "Dy ends, before relaxing and in one cell of its face, in Dy, Dy at 1.0 Å", "the potential has no spin, and was given Y in place of Dy"], "other_endings": [], "bonding": "shortest distance across 2.16 Å (Dy–O, the film's atom first); contacts within 1.17 times their covalent radii and 0.7 Å of both atoms' shortest: Dy–O 25.9 per nm² at 2.16–2.68 Å", "structure": {"cell_A": [[5.751, 0.0, 0.0], [0.0, 10.732, 0.0], [0.0, 0.0, 43.2]], "symbols": "O O O O V In In V O O O O O O O O V In In V O O O O O O O O V In In V O O O O O O O O V In In V O O O O O O O O V In In V O O O O O O O O V In In V O O O O O O O O V In In V O O O O Dy Dy Dy Dy Dy Dy Dy Dy Dy Dy Dy Dy Dy Dy Dy Dy Dy Dy Dy Dy Dy Dy Dy Dy", "substrate_atoms": 84, "positions_from_the_learned_potential_A": [[4.36, 2.77, 7.17], [1.38, 2.78, 7.17], [0.0, 0.24, 7.08], [5.75, 5.44, 7.0], [5.75, 1.93, 7.67], [2.87, 3.68, 8.27], [0.0, 9.44, 8.33], [5.75, 5.78, 8.54], [5.75, 1.92, 9.34], [5.74, 7.51, 8.72], [1.52, 5.1, 9.25], [4.23, 5.1, 9.25], [1.41, 10.14, 9.76], [4.34, 10.14, 9.76], [2.87, 7.79, 9.8], [2.87, 2.27, 9.85], [2.88, 9.35, 10.35], [5.75, 0.58, 10.94], [2.87, 5.9, 10.77], [2.87, 2.47, 11.49], [2.88, 9.43, 12.0], [2.87, 4.08, 11.87], [4.34, 1.71, 12.12], [1.4, 1.71, 12.12], [4.27, 6.75, 12.28], [1.48, 6.75, 12.28], [0.0, 4.41, 12.43], [0.0, 9.78, 12.43], [0.0, 5.99, 12.91], [2.88, 7.93, 13.5], [0.0, 2.56, 13.5], [0.0, 9.87, 14.08], [0.0, 6.09, 14.58], [0.0, 0.72, 14.58], [1.48, 9.09, 14.69], [4.28, 9.09, 14.69], [1.4, 3.44, 14.91], [4.35, 3.44, 14.91], [2.88, 1.08, 15.02], [2.88, 6.44, 15.03], [2.88, 2.67, 15.52], [0.0, 4.61, 16.1], [2.88, 9.97, 16.1], [2.88, 6.54, 16.69], [2.88, 2.77, 17.18], [2.88, 8.13, 17.18], [4.35, 5.77, 17.29], [1.4, 5.77, 17.29], [4.28, 0.12, 17.52], [1.48, 0.12, 17.52], [0.0, 8.49, 17.63], [0.0, 3.12, 17.63], [0.0, 10.08, 18.12], [2.88, 1.28, 18.71], [0.0, 6.65, 18.71], [0.0, 3.22, 19.3], [5.75, 10.16, 19.8], [5.75, 4.8, 19.82], [1.47, 2.42, 19.87], [4.27, 2.44, 19.84], [1.42, 7.46, 20.19], [4.32, 7.46, 20.15], [2.78, 5.1, 20.73], [2.91, 0.54, 20.95], [2.89, 6.76, 20.87], [0.03, 8.7, 21.29], [2.87, 3.06, 21.3], [2.92, 10.52, 22.44], [2.86, 7.08, 22.58], [2.93, 0.84, 23.88], [4.26, 9.34, 22.74], [1.44, 9.64, 22.63], [4.09, 3.41, 22.92], [1.41, 3.01, 22.94], [5.32, 1.05, 22.43], [5.56, 7.12, 22.7], [5.56, 2.38, 23.39], [1.12, 5.6, 23.31], [5.65, 10.45, 24.21], [4.26, 7.38, 23.93], [5.0, 3.2, 25.29], [3.37, 8.52, 25.18], [0.04, 7.14, 25.47], [3.64, 5.77, 24.85], [5.24, 6.93, 36.2], [2.36, 8.71, 35.12], [5.24, 8.72, 33.14], [2.37, 6.93, 32.06], [5.21, 6.91, 29.94], [2.34, 5.1, 28.89], [5.13, 8.73, 26.85], [2.13, 6.92, 26.0], [5.24, 10.51, 36.2], [2.36, 1.56, 35.12], [5.24, 1.57, 33.14], [2.37, 10.51, 32.06], [5.24, 10.54, 29.97], [2.29, 8.75, 29.05], [5.46, 1.61, 26.67], [2.56, 10.48, 25.74], [5.24, 3.35, 36.2], [2.36, 5.14, 35.12], [5.24, 5.14, 33.14], [2.37, 3.35, 32.06], [5.25, 3.36, 29.95], [2.46, 1.59, 28.78], [5.14, 5.13, 26.36], [2.81, 3.35, 24.7]], "relaxed_positions_A": [[4.36, 2.77, 7.17], [1.38, 2.78, 7.17], [0.0, 0.24, 7.08], [5.75, 5.44, 7.0], [5.75, 1.93, 7.67], [2.87, 3.68, 8.27], [0.0, 9.44, 8.33], [5.75, 5.78, 8.54], [5.75, 1.92, 9.34], [5.74, 7.51, 8.72], [1.52, 5.1, 9.25], [4.23, 5.1, 9.25], [1.41, 10.14, 9.76], [4.34, 10.14, 9.76], [2.87, 7.79, 9.8], [2.87, 2.27, 9.85], [2.88, 9.35, 10.35], [5.75, 0.58, 10.94], [2.87, 5.9, 10.77], [2.87, 2.47, 11.49], [2.88, 9.43, 12.0], [2.87, 4.08, 11.87], [4.34, 1.71, 12.12], [1.4, 1.71, 12.12], [4.27, 6.75, 12.28], [1.48, 6.75, 12.28], [0.0, 4.41, 12.43], [0.0, 9.78, 12.43], [0.0, 5.99, 12.91], [2.88, 7.93, 13.5], [0.0, 2.56, 13.5], [0.0, 9.87, 14.08], [0.0, 6.09, 14.58], [0.0, 0.72, 14.58], [1.48, 9.09, 14.69], [4.28, 9.09, 14.69], [1.4, 3.44, 14.91], [4.35, 3.44, 14.91], [2.88, 1.08, 15.02], [2.88, 6.44, 15.03], [2.88, 2.67, 15.52], [0.0, 4.61, 16.1], [2.88, 9.97, 16.1], [2.88, 6.54, 16.69], [2.88, 2.77, 17.18], [2.88, 8.13, 17.18], [4.35, 5.77, 17.29], [1.4, 5.77, 17.29], [4.28, 0.12, 17.52], [1.48, 0.12, 17.52], [0.0, 8.49, 17.63], [0.0, 3.12, 17.63], [0.0, 10.08, 18.12], [2.88, 1.28, 18.71], [0.0, 6.65, 18.71], [0.0, 3.22, 19.3], [5.75, 10.15, 19.79], [5.74, 4.81, 19.81], [1.46, 2.43, 19.84], [4.27, 2.46, 19.82], [1.43, 7.47, 20.17], [4.34, 7.48, 20.12], [2.74, 5.09, 20.71], [2.87, 0.56, 20.89], [2.92, 6.76, 20.86], [0.06, 8.68, 21.32], [2.85, 3.05, 21.3], [2.96, 10.53, 22.39], [2.91, 7.04, 22.58], [2.98, 0.83, 23.84], [4.28, 9.36, 22.7], [1.46, 9.66, 22.65], [4.1, 3.44, 22.88], [1.39, 2.95, 22.94], [5.28, 1.07, 22.31], [5.57, 7.09, 22.72], [5.53, 2.34, 23.33], [1.17, 5.59, 23.22], [5.65, 10.41, 24.18], [4.28, 7.26, 23.98], [5.0, 3.14, 25.21], [3.37, 8.43, 25.18], [0.0, 7.05, 25.48], [3.63, 5.68, 24.81], [5.25, 6.86, 36.06], [2.37, 8.65, 34.98], [5.25, 8.66, 33.0], [2.37, 6.87, 31.92], [5.23, 6.83, 29.78], [2.36, 4.99, 28.82], [5.15, 8.7, 26.78], [2.1, 6.87, 26.02], [5.25, 10.44, 36.06], [2.37, 1.49, 34.98], [5.25, 1.5, 33.0], [2.37, 10.44, 31.92], [5.26, 10.48, 29.87], [2.32, 8.68, 28.99], [5.43, 1.57, 26.64], [2.57, 10.43, 25.68], [5.25, 3.29, 36.06], [2.37, 5.07, 34.98], [5.25, 5.08, 33.0], [2.37, 3.29, 31.92], [5.27, 3.29, 29.87], [2.47, 1.53, 28.74], [5.15, 5.05, 26.32], [2.8, 3.38, 24.66]], "largest_force_eV_per_A": 0.071}, "notes_on_the_results": {"warnings": ["InVO₄'s bare levels, and so the dipole, are those of its partly filled plane, and may be far from a real surface's. So may the line-up, where the crystals hardly bond.", "The Fermi level has reached r²SCAN's own conduction band, whose carriers hold it back, so the barriers are less sure. The edges are read just behind the relaxed atoms.", "The joined cell has rearranged, moving an atom of O in InVO₄ by 2.4 Å, and another search could end elsewhere.", "The 4f electrons of Dy are held in the core, as for a trivalent atom. The earlier builds, which ran the first relaxations and any first HSE06 run, had pslibrary's PAW files with an added f projector that was set by agreement with VASP."]}, "run_times": ["structure search with the learned potential PET-MAD and D3 (108 atoms): 326 s on 16 vCPUs (AMD EPYC).", "r²SCAN+rVV10 potentials and edges of a bulk crystal in our DFT code (12 atoms): 9 s on 16 vCPUs (AMD EPYC).", "HSE06 band edges of a bulk crystal in our DFT code (12 atoms): 11 s on 16 vCPUs (Intel Xeon).", "r²SCAN+rVV10 relaxation of a slab in our DFT code, 3 runs (24 to 108 atoms): 28 to 377 s each on 16 vCPUs (AMD EPYC, Intel Xeon).", "r²SCAN+rVV10 single point of a slab in our DFT code, 3 runs (24 to 108 atoms): 64 to 335 s each on 16 vCPUs (AMD EPYC, Intel Xeon).", "r²SCAN+rVV10 single point of a slab in our DFT code, 2 runs (84 to 108 atoms): 58 to 191 s each on 16 vCPUs (AMD EPYC).", "r²SCAN+rVV10 single point of a slab in our DFT code (24 atoms): 88 s on 8 vCPUs (Intel Xeon).", "potentials and band edges of a bulk crystal in our DFT code, in r²SCAN+rVV10 (12 atoms): 4 s on 16 vCPUs (AMD EPYC).", "HSE06 band edges of InVO₄, at listed points and over the zone, in our DFT code (12 atoms): 16 s on 16 vCPUs (AMD EPYC)."]}